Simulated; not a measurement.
{"series": "Local modes of As_N–Be_Ga in wurtzite GaN, by charge", "what_changes": "the charge", "about": "These values are gathered from the members' own records, and the series may have further members that aren't given here. A pair of members is compared in the methods that have both. The methods disagree on it if two put it in opposite orders, each by more than any stated margin, and it's otherwise too close to tell if one is within that margin. Signs are counted likewise. A percentage is null where the mean size is within the margin. Agreement between methods doesn't show that they're right.", "quantities": [{"quantity": "the harmonic wavenumber of the highest local vibrational mode of the defect's light atoms and their neighbours, in cm⁻¹", "methods_and_checks": ["Plane-wave PAW DFT in VASP, by finite displacements, in cells of 64 to 224 sites. Each method relaxes the defect itself, on one fixed lattice. A mode counts as local only outside the host's phonon bands, so a defect with none may still vibrate faster than one whose mode lies in a gap between them. Another method's value is for the mode that is highest in r²SCAN, though it may not be that method's own highest. It's r²SCAN's value times their ratio, which may be from a smaller cell or fewer k-points. A small v is a vacancy. For modes of heavier atoms, r²SCAN passed a check against 45 measured lines in semiconductors, with none in an oxide. It found no mode for one. Its harmonic values of the rest were 2.0% off on average and 9% at worst, and its changes between defects in one host were 8% off, with the right sign in 269 of the 270 that were over 3%. HSE06 was about 2% off, and PBEsol and RPBE 3 to 4% too low."], "members": [{"member": "0", "note": "In r²SCAN it lies in the gap between the host's phonon bands, from 342 to 538 cm⁻¹. The light atom with the largest share is Be (26%), which is nearest to N at 1.73 Å and N at 1.73 Å.", "r²SCAN": 427.0, "HSE06": 425.0, "PBEsol": 408.0, "RPBE": 413.0}, {"member": "+1", "note": "In r²SCAN it lies 3% above the host's phonon bands, but so near them that the longest longitudinal optical waves, which the cell lacks, may reach it. The light atom with the largest share is Be (47%), which is nearest to N at 1.70 Å and N at 1.70 Å. Its form may be metastable in r²SCAN. Its structure changed much as it was relaxed.", "r²SCAN": 764.0, "HSE06": 790.0, "PBEsol": 765.0, "RPBE": 794.0}], "agreement": {"margin": 10.0, "all methods": {"on_each_member's_sign": {"agree": 2, "disagree": 0}, "on_each_pair's_order": {"agree": 1, "disagree": 0}}, "HSE06 against r²SCAN": {"on_each_member's_sign": {"agree": 2, "disagree": 0}, "on_each_pair's_order": {"agree": 1, "disagree": 0}, "mean_difference": 12.0, "mean_absolute_difference_as_percent_of_the_mean_size": 2.4, "mean_absolute_difference_in_changes_between_members_as_percent_of_their_mean_size": 8.3}, "PBEsol against r²SCAN": {"on_each_member's_sign": {"agree": 2, "disagree": 0}, "on_each_pair's_order": {"agree": 1, "disagree": 0}, "mean_difference": -9.0, "mean_absolute_difference_as_percent_of_the_mean_size": 1.7, "mean_absolute_difference_in_changes_between_members_as_percent_of_their_mean_size": 5.9}, "RPBE against r²SCAN": {"on_each_member's_sign": {"agree": 2, "disagree": 0}, "on_each_pair's_order": {"agree": 1, "disagree": 0}, "mean_difference": 8.0, "mean_absolute_difference_as_percent_of_the_mean_size": 3.7, "mean_absolute_difference_in_changes_between_members_as_percent_of_their_mean_size": 13.1}}}]}